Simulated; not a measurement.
{"formula": "BaAu6Si2", "space_group": "P4/mmm", "property": "Bader charges", "method": {"name": "r²SCAN, with Bader's analysis of the density", "program": "our DFT code", "known_error": "In our tests on over 100 crystals, our DFT code's and VASP's mean charges of an element differed by 0.01 e in the median, and by about 0.3 e at most, in perchlorates, where our DFT code's match a calculation with all the electrons."}, "notes": ["Sites are numbered by element in the order of the structure's list, and are given only where an element's atoms differ by 0.05 e or more.", "A Bader charge is not an oxidation state: in a salt it's usually smaller, and in an alloy it also counts how the atoms share the space.", "Our own script averages the atoms' charges, and gives any maximum of the density on a bond between two like atoms of a non-metal or metalloid to those atoms.", "Electrons between the atoms, as in an electride, count as an atom's unless the density has a maximum there.", "The values leave out spin–orbit coupling."], "values": {"mean_charges_e": {"Ba": 1.33, "Au": -0.35, "Si": 0.4}, "charges_of_unlike_sites_e": {"Au1": -0.1, "Au2": -0.15, "Au3": -0.47}, "mean_basin_volumes_Å3": {"Ba": 23.3, "Au": 20.4, "Si": 15.9}}, "structure": {"cell": {"a": 4.628, "c": 8.292}, "sites": [["Ba", "1a", 0, 0, 0], ["Au", "1b", 0, 0, 0.5], ["Au", "1d", 0.5, 0.5, 0.5], ["Au", "4i", 0, 0.5, 0.2889], ["Si", "2h", 0.5, 0.5, 0.1585]], "relaxed_in": "r²SCAN", "starting_structure": "a guess, made by putting other elements into a known structure and scaling its cell"}, "ground_state": {"method": "r²SCAN", "program": "our DFT code", "energy_above_hull_meV_per_atom": 93, "magnetic_order": "none"}, "run_times": {"this_property": ["Our DFT code, r²SCAN single point with Bader charges (9 atoms, 486 k-points): 38 s on 4 vCPUs (Intel Xeon)."]}}